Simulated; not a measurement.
{"formula": "Fr2InGaI6", "space_group": "Fm-3m", "property": "band gap", "method": {"name": "HSE06, without phonons or spin–orbit coupling, but for the values that name the coupling", "program": "dft", "known_error": "In our tests on 31 oxides and halides of Zn, Cd, Ga, In, Ge, Sn or Sb, HSE06's gap was nearly always narrower than the measured one, by 0.55 eV on average."}, "notes": ["HSE06's band edges were sought on its k-mesh, at points where the ground state's bands lie at or near their edges, and where its own levels pointed to a narrower gap. So a place that symmetry doesn't fix is usually taken from those bands, and is only rough.", "The change that spin–orbit coupling makes to the gap is from HSE06 made self-consistent with it.", "Coordinates of k are in the reciprocal axes of the conventional cell.", "The remaining notes are on the crystal's structure and ground state.", "Nearly all the compounds of Fr from which the hull is built are copies of like elements' compounds, so a missing competing phase is likelier than usual."], "values": {"band_gap_eV": 0.44, "gap_type": "indirect", "valence_top_at": "X", "conduction_bottom_at": "L", "least_direct_gap_eV": 1.32, "least_direct_gap_at": "near k = (0.72, 0.47, 0.32)", "band_gap_with_spin_orbit_eV": 0.43, "least_direct_gap_with_spin_orbit_eV": 1.27}, "structure": {"cell": {"a": 11.958}, "sites": [["Fr", "8c", 0.25, 0.25, 0.25], ["In", "4a", 0, 0, 0], ["Ga", "4b", 0.5, 0.5, 0.5], ["I", "24e", 0.2454, 0, 0]], "relaxed_in": "r²SCAN+rVV10", "starting_structure": "a guess, made by putting other elements into another crystal's structure, with its cell estimated from like compounds, by learned potentials and a fit to DFT's volumes"}, "ground_state": {"method": "r²SCAN+rVV10", "program": "dft", "energy_above_hull_meV_per_atom": 42, "band_gap_eV": 0.22, "band_gap_with_spin_orbit_eV": 0.21, "magnetic_order": "none"}, "run_times": {"this_property": ["HSE06 single point with band energies (10 atoms, 3×3×3 k-mesh, bands at 5 k-points): 20 s on 32 vCPUs (Intel Xeon).", "HSE06 single point with band energies (10 atoms, 2×2×2 k-mesh, bands at 2 k-points): 10 s on 16 vCPUs (Intel Xeon).", "HSE06+SOC single point with band energies (10 atoms, 2×2×2 k-mesh, bands at 2 k-points): 5.2 min on 32 vCPUs (Intel Xeon).", "Together these used 3.0 vCPU-hours."]}}